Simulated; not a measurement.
{"title": "Diffusion of Mg through Pd₂Si, as an interstitial", "method": "Plane-wave PAW DFT in our DFT code, in a neutral periodic cell of the ideal crystal, of fixed size, at 0 K, with no zero-point energy or spin–orbit coupling. The learned potential PET-OMat-S 1.0 proposed starting structures, and gives none of the values. r²SCAN relaxed them with quicker settings: a 2×2×2 k-mesh, a smearing of 0.2 eV, coarser grids, larger cores for a host's late metals, and plane waves that fade out around 390 eV. r²SCAN's energies are single points at those structures, on a 6×6×5 mesh (interpolated from a coarser one) with that cutoff at 390 eV and a search for lower electronic and magnetic states, and are extrapolated from a smearing of 0.1 eV to none. PBEsol, RPBE and optB86b-vdW gave single points on the coarse mesh, with spin only where r²SCAN has moments and with those structures stretched to each one's own lattice, and take r²SCAN's correction for the mesh.", "search": "The potential found 12 forms and tried 54 paths between them. r²SCAN then made 23 relaxations, screened the saddles that could matter by single points, and made 14 climbing-image elastic bands, from bent starts. No saddle's vibrations were calculated. The search lets the guest push out a host atom that stays near, but adds no other defect to the ideal crystal. This is diffusion through the perfect lattice, while in a real film grain boundaries are often much faster.", "definitions": "The migration barrier is the highest saddle of the lowest path found on which the guest can travel without end, over the defect's lowest form. The highest saddle over the guest's own element is the solution energy plus the barrier. The guest comes from hexagonal close-packed Mg. A relaxation volume is by how much the defect would swell the crystal at a fixed shape (which the bulk modulus also assumes), and directions are on the conventional cell's three axes.", "known_errors": "Interstitials' barriers in compounds haven't been checked against measurements. In tests, a final mesh 1.6 times as dense moved 9 barriers by 0.01 eV on average (0.4% of their size, and 0.03 eV at most), and 21 vacancies' formation energies by 0.03 eV on average (1.4% of their size, and 0.13 eV at most). Cells of twice the size moved 14 barriers by 0.09 eV on average (3.0% of their size, and 0.39 eV at most), and 12 vacancies' formation energies by 0.07 eV on average (2.3% of their size, and 0.29 eV at most). VASP in our DFT code's place moved 7 barriers by 0.01 eV on average (0.3% of their size, and 0.02 eV at most), and 4 vacancies' formation energies by 0.01 eV on average (0.3% of their size, and 0.02 eV at most). The search can miss a lower path or form. Of 53 routes that a test searched again, twice as hard and with other potentials, 4 ended with a saddle or a resting form over 0.1 eV lower, and 2 with one that much higher, by up to 23% of the barrier. ", "host": {"name": "Pd₂Si", "structure": "Fe₂P type", "space_group": "P-62m (189)", "r²SCAN lattice constants, Å": [6.468, 6.468, 3.505], "r²SCAN bulk modulus, GPa": 194, "supercell": "108 sites, at least 11.2 Å from their images", "formation energy, eV per atom": {"r²SCAN": -0.69, "PBEsol": -0.76, "RPBE": -0.66, "optB86b-vdW": -0.67}, "r²SCAN mean Bader charges, e": {"Pd": -0.39, "Si": 0.78}, "r²SCAN chemical potentials, in eV from the pure elements'": {"Pd-rich": {"Pd": 0.0, "Si": -2.08}, "Si-rich": {"Pd": -1.04, "Si": 0.0}}}, "no_result": "The highest saddle of the lowest path wasn't converged in r²SCAN.", "the lowest form, in r²SCAN": {"form": "The guest lies off the sites, 1.75 Å from the nearest. Empty or shared sites: Si (1.8 Å from the guest), Si (1.8 Å from the guest). An atom of Si (2.7 Å from the guest) lies off the sites, 2.37 Å from an atom of Pd. An atom of Si (2.7 Å from the guest) lies off the sites, 2.37 Å from an atom of Pd.", "guest's nearest atoms' distances, Å": {"Pd": [2.51, 2.51, 2.51, 2.86, 2.86, 2.86, 2.86, 2.86, 2.86], "Si": [2.75, 2.75]}, "guest's Bader charge, e": 1.59, "guest's Bader volume, Å³": 5.2, "guest's moment, μB": 0.0, "relaxation volume, Å³": 18.6, "atoms around the guest (x y z from it, Å)": "Pd 2.43 -0.60 0.00; Pd -0.69 2.41 0.00; Pd -1.75 -1.80 0.00; Si 0.00 0.00 2.75; Si 0.00 0.00 -2.75; Pd 1.45 1.72 -1.76; Pd 1.45 1.72 1.76; Pd -2.22 0.40 -1.76; Pd -2.22 0.40 1.76; Pd 0.76 -2.12 -1.76; Pd 0.76 -2.12 1.76"}, "run_times": ["r²SCAN relaxation of the perfect supercell, in our DFT code (108 atoms): 83 s on 16 vCPUs (AMD EPYC).", "r²SCAN single points at the full cutoff, on the fine mesh with a search for lower electronic states, and on the coarse mesh, in our DFT code, 4 runs (108 to 109 atoms): 27 to 28 s each on one H100.", "single points in PBEsol, RPBE, optB86b-vdW, in our DFT code, 2 runs (108 to 109 atoms): 11 to 18 s each on one H100.", "relaxations of a reference crystal or molecule in each functional, in our DFT code, 8 runs (1 to 9 atoms): 5 to 43 s each on 8 vCPUs (AMD EPYC, Intel Xeon).", "a search for forms and paths with the learned potential PET-OMat-S 1.0, which only proposes structures, 2 runs (109 atoms): 1,172 to 1,996 s each on 8 vCPUs (AMD EPYC, Intel Xeon).", "a stretch of the search for the lowest path, which is many r²SCAN relaxations and elastic bands, in our DFT code (109 atoms): 660 s on one H100."]}